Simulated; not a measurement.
{"material": "P4₂/nmc ZrO₂(001) on P4₂/mcm AgTaF₆(001)", "family": "junctions of semiconductors and insulators", "design": {"substrate": "AgTaF6", "film": "ZrO2 P4_2/nmc", "fit": 1}, "method": "One abrupt interface between two stoichiometric slabs in vacuum, at 0 K, with the film strained to the substrate. Indices are on the axes of each space group's standard setting. Each crystal was relaxed beforehand in r²SCAN+rVV10 in VASP. The learned potential PET-MAD ranked its faces and endings, and with D3 chose the arrangement, and but for magnetic metals and some other magnets set the film's thinning and inner displacements and each slab's far face, which DFT holds as they are. r²SCAN+rVV10 in our DFT code (PAW, 480 eV, dipole correction) relaxed up to 6 Å on each side of the interface, and the same atoms of each slab alone, for up to three pairs of endings. The values are those of the pair with the highest work of separation less the cost of its two cuts, which is the potential's less what the bare slabs gain in DFT. Band edges are those of the unstrained bulk crystals in HSE06, plus any spin–orbit shift from r²SCAN in VASP, lined up by the atoms' potentials in each slab's middle, and followed to the interface along any field there.", "check_against_measurements": {"summary": "The valence offsets were compared with published measurements on 103 pairs, whatever face was measured, and the conduction offsets on 40, many of them derived from measured gaps. They were 0.91 and 0.93 eV off (root mean square). Half of the valence offsets were within 0.38 eV, but 19 missed by over 1 eV, and the worst by 3.9 eV. Sorted afterwards, those with a face that is said to be made neutral by a partly filled plane, or with a warning of a field, did no better than predicting no change, and those with a gap of over 6 eV were about 1.2 eV off. The work and the dipole are unchecked. About a fifth of the library was added after this comparison: most of its magnets, ordered alloys and semimetals, every crystal of over 24 atoms, and those with Pr, Nd or a noble gas.", "properties": {"valence offset": {"bar": "missed, with a mean error in a change of 0.92 eV, against a bar of 0.35 and 1.76 for predicting no change", "least_change_taken_as_resolved": "0.95 eV"}, "conduction offset": {"bar": "missed, with a mean error in a change of 0.70 eV, against a bar of 0.35 and 1.42 for predicting no change", "least_change_taken_as_resolved": "0.95 eV"}}}, "warnings": ["Nothing tests how far the two crystals would react in time, or whether this interface could be grown. Other faces, endings or oxygen contents can give very different values."], "caution": "Some of these results are doubtful; see the notes after them.", "substrate": {"formula": "AgTaF6", "space_group": "P4_2/mcm", "lattice_lengths_A": [4.951, 4.951, 9.277], "face": "(001)", "cells_in_the_ending": 2, "outer_planes_before_relaxing": "Ag, F₄ at 1.0 Å, Ta₂F₄ at 2.3 Å", "on_the_relaxed_bare_face": "each element's outermost atom lies at a depth of 0.0 Å for F, 0.3 Å for Ag and 1.5 Å for Ta", "hse06_gap_eV": 5.2, "r2scan_rvv10_gap_without_spin_orbit_coupling_eV": 3.81, "spin_orbit_coupling_included": true, "bare_ionisation_energy_eV": 8.26, "bare_electron_affinity_eV": 3.06}, "film": {"formula": "ZrO2", "space_group": "P4_2/nmc", "lattice_lengths_A": [3.596, 3.596, 5.201], "face": "(001)", "cells_in_the_ending": 1, "outer_planes_before_relaxing": "O, Zr at 1.0 Å, O at 2.1 Å, O at 2.6 Å", "on_the_relaxed_bare_face": "each element's outermost atom lies at a depth of 0.0 Å for O and 1.0 Å for Zr", "note": "The lattice lengths are the unstrained crystal's, and the bare levels the strained film's.", "hse06_gap_eV": 5.69, "r2scan_rvv10_gap_without_spin_orbit_coupling_eV": 4.58, "spin_orbit_coupling_included": true, "bare_ionisation_energy_eV": 8.97, "bare_electron_affinity_eV": 3.28}, "fit": "4 cells of ZrO₂(001) on 2 of AgTaF₆(001), with [110] along [100], in 49.0 Å² and 148 atoms; the film is strained by −2.6% and −2.6% in the plane and +1.4% along its normal", "values": {"valence_offset_eV": 0.1, "conduction_offset_eV": 0.59, "work_of_separation_J_per_m2": 0.73, "shortest_distance_across_A": 2.22, "interface_dipole_eV": 0.81, "alignment": "between types I and II, as the two valence edges are nearly level"}, "standard_errors": {}, "definitions": {"valence_offset_eV": "The film's valence edge less the substrate's.", "conduction_offset_eV": "The film's conduction edge less the substrate's.", "work_of_separation_J_per_m2": "The energy to part the interface into two relaxed slabs, with the film still strained.", "shortest_distance_across_A": "The shortest distance between an atom of the substrate and one of the film.", "interface_dipole_eV": "How far joining raises the film's levels against the substrate's, from where a common vacuum level puts them."}, "search": ["the learned potential PET-MAD, with D3's dispersion, relaxed 32 placings, and has a work of separation of 0.74 J/m² for this one", "AgTaF₆(001) is made neutral by a partly filled outer plane, and ends, before relaxing and in 2 cells of its face, in Ag, F₄ at 1.0 Å, Ta₂F₄ at 2.3 Å", "ZrO₂ ends, before relaxing and in one cell of its face, in O, Zr at 1.0 Å, O at 2.1 Å, O at 2.6 Å"], "other_endings": [], "bonding": "shortest distance across 2.22 Å (O–Ag, the film's atom first); contacts within 1.17 times their covalent radii and 0.7 Å of both atoms' shortest: O–Ag 4.1 per nm² at 2.22–2.34 Å, Zr–F 4.1 per nm² at 2.45–2.51 Å", "structure": {"cell_A": [[4.951, 0.0, 0.0], [0.0, 9.902, 0.0], [0.0, 0.0, 50.4]], "symbols": "Ag F F F F Ta F F Ta F F F F F F Ag Ag F F F F Ta F F Ta F F F F F F Ag Ag F F F F Ta F F Ta F F F F F F Ag Ag F F F F Ta F F Ta F F F F F F Ag O Zr O O Zr O O Zr O O Zr O O Zr O O Zr O O Zr O O Zr O O Zr O O Zr O O Zr O O Zr O O Zr O O Zr O O Zr O O Zr O O Zr O O Zr O O Zr O O Zr O O Zr O O Zr O O Zr O O Zr O O Zr O O Zr O O Zr O O Zr O", "substrate_atoms": 64, "positions_from_the_learned_potential_A": [[4.94, 9.87, 7.12], [3.44, 8.21, 7.08], [1.56, 6.42, 7.17], [3.38, 3.41, 7.18], [1.52, 1.6, 7.1], [2.57, 7.23, 8.51], [1.3, 8.68, 8.67], [3.93, 5.93, 8.59], [2.38, 2.61, 8.53], [1.01, 3.9, 8.61], [3.67, 1.17, 8.7], [1.63, 6.36, 9.91], [3.62, 8.28, 9.74], [1.35, 1.55, 9.77], [3.32, 3.49, 9.91], [4.92, 9.88, 10.92], [4.94, 4.94, 10.89], [1.52, 8.39, 11.89], [3.44, 6.47, 11.89], [1.52, 3.44, 11.89], [3.44, 1.52, 11.89], [2.48, 7.43, 13.23], [3.83, 8.78, 13.23], [1.12, 6.07, 13.23], [2.48, 2.48, 13.23], [3.83, 3.83, 13.23], [1.12, 1.12, 13.23], [3.44, 6.47, 14.56], [1.52, 8.39, 14.56], [3.44, 1.52, 14.56], [1.52, 3.44, 14.56], [0.0, 0.0, 15.54], [0.0, 4.95, 15.54], [3.44, 8.39, 16.52], [1.52, 6.47, 16.52], [3.44, 3.44, 16.52], [1.52, 1.52, 16.52], [2.48, 7.43, 17.86], [1.12, 8.78, 17.86], [3.83, 6.07, 17.86], [2.48, 2.48, 17.86], [1.12, 3.83, 17.86], [3.83, 1.12, 17.86], [1.53, 6.48, 19.24], [3.47, 8.28, 19.26], [1.52, 1.47, 19.17], [3.49, 3.38, 19.2], [4.69, 0.24, 20.12], [4.59, 5.34, 20.24], [1.5, 8.93, 21.21], [3.05, 6.64, 21.78], [1.39, 3.68, 20.8], [3.05, 1.48, 21.25], [2.17, 8.03, 22.74], [3.73, 9.05, 22.5], [0.66, 6.89, 22.55], [2.13, 2.76, 22.29], [3.75, 3.81, 22.11], [0.64, 1.63, 22.3], [2.84, 7.17, 24.36], [1.27, 9.26, 23.94], [2.75, 1.93, 23.93], [1.45, 4.22, 23.29], [4.43, 5.23, 23.99], [2.98, 2.04, 43.32], [4.22, 3.28, 42.33], [2.98, 4.52, 41.35], [2.98, 2.04, 40.66], [1.73, 3.27, 39.65], [2.98, 4.5, 38.62], [2.98, 2.02, 38.04], [4.21, 3.27, 37.0], [2.97, 4.51, 35.94], [2.97, 2.03, 35.43], [1.73, 3.27, 34.37], [2.98, 4.5, 33.3], [2.97, 2.03, 32.8], [4.21, 3.27, 31.73], [3.0, 4.53, 30.7], [2.92, 2.05, 30.13], [1.68, 3.26, 29.05], [3.03, 4.41, 28.1], [2.85, 1.86, 27.31], [4.23, 3.15, 26.51], [3.0, 4.39, 25.46], [2.98, 6.99, 43.32], [4.22, 8.23, 42.33], [2.98, 9.47, 41.35], [2.98, 6.99, 40.66], [1.73, 8.22, 39.65], [2.98, 9.45, 38.62], [2.98, 6.98, 38.04], [4.21, 8.22, 37.0], [2.97, 9.46, 35.94], [2.97, 6.98, 35.43], [1.73, 8.22, 34.37], [2.98, 9.45, 33.3], [2.97, 6.98, 32.8], [4.21, 8.22, 31.73], [3.05, 9.51, 30.7], [2.98, 7.0, 30.12], [1.84, 8.25, 29.0], [3.43, 9.19, 28.16], [3.08, 6.89, 27.36], [4.37, 8.2, 26.43], [3.46, 9.6, 25.41], [0.51, 9.46, 43.32], [1.74, 0.8, 42.33], [0.51, 2.04, 41.35], [0.5, 9.47, 40.66], [4.21, 0.79, 39.65], [0.5, 2.03, 38.62], [0.5, 9.45, 38.04], [1.73, 0.79, 37.0], [0.5, 2.03, 35.94], [0.5, 9.46, 35.43], [4.21, 0.79, 34.37], [0.5, 2.03, 33.3], [0.5, 9.45, 32.8], [1.73, 0.79, 31.73], [0.47, 2.02, 30.7], [0.62, 9.5, 30.06], [4.2, 0.82, 29.16], [0.37, 2.06, 28.08], [0.99, 9.34, 27.1], [1.85, 0.79, 25.93], [0.48, 2.15, 25.33], [0.51, 4.51, 43.32], [1.74, 5.75, 42.33], [0.51, 6.99, 41.35], [0.5, 4.52, 40.66], [4.21, 5.74, 39.65], [0.5, 6.98, 38.62], [0.5, 4.5, 38.04], [1.73, 5.74, 37.0], [0.5, 6.98, 35.94], [0.5, 4.5, 35.43], [4.21, 5.74, 34.37], [0.5, 6.98, 33.3], [0.5, 4.5, 32.8], [1.73, 5.74, 31.73], [0.5, 6.99, 30.69], [0.51, 4.51, 30.13], [4.23, 5.76, 29.08], [0.59, 6.96, 28.07], [0.54, 4.47, 27.42], [1.8, 5.69, 26.43], [0.47, 6.78, 25.41]], "relaxed_positions_A": [[4.94, 9.87, 7.12], [3.44, 8.21, 7.08], [1.56, 6.42, 7.17], [3.38, 3.41, 7.18], [1.52, 1.6, 7.1], [2.57, 7.23, 8.51], [1.3, 8.68, 8.67], [3.93, 5.93, 8.59], [2.38, 2.61, 8.53], [1.01, 3.9, 8.61], [3.67, 1.17, 8.7], [1.63, 6.36, 9.91], [3.62, 8.28, 9.74], [1.35, 1.55, 9.77], [3.32, 3.49, 9.91], [4.92, 9.88, 10.92], [4.94, 4.94, 10.89], [1.52, 8.39, 11.89], [3.44, 6.47, 11.89], [1.52, 3.44, 11.89], [3.44, 1.52, 11.89], [2.48, 7.43, 13.23], [3.83, 8.78, 13.23], [1.12, 6.07, 13.23], [2.48, 2.48, 13.23], [3.83, 3.83, 13.23], [1.12, 1.12, 13.23], [3.44, 6.47, 14.56], [1.52, 8.39, 14.56], [3.44, 1.52, 14.56], [1.52, 3.44, 14.56], [0.0, 0.0, 15.54], [0.0, 4.95, 15.54], [3.44, 8.39, 16.52], [1.52, 6.47, 16.52], [3.44, 3.44, 16.52], [1.52, 1.52, 16.52], [2.48, 7.43, 17.86], [1.12, 8.78, 17.86], [3.83, 6.07, 17.86], [2.48, 2.48, 17.86], [1.12, 3.83, 17.86], [3.83, 1.12, 17.86], [1.53, 6.48, 19.23], [3.47, 8.29, 19.24], [1.51, 1.47, 19.15], [3.49, 3.39, 19.19], [4.7, 0.23, 20.15], [4.59, 5.34, 20.25], [1.53, 8.92, 21.19], [3.07, 6.64, 21.75], [1.37, 3.66, 20.78], [3.03, 1.47, 21.23], [2.19, 8.03, 22.72], [3.75, 9.05, 22.48], [0.67, 6.89, 22.52], [2.12, 2.75, 22.28], [3.75, 3.79, 22.08], [0.62, 1.63, 22.29], [2.86, 7.16, 24.33], [1.28, 9.27, 23.91], [2.74, 1.93, 23.92], [1.47, 4.24, 23.26], [4.44, 5.24, 23.97], [3.0, 2.04, 43.32], [4.24, 3.28, 42.33], [3.0, 4.52, 41.35], [3.0, 2.05, 40.66], [1.75, 3.27, 39.65], [3.0, 4.51, 38.61], [3.0, 2.03, 38.04], [4.23, 3.27, 37.0], [2.99, 4.51, 35.93], [2.99, 2.03, 35.43], [1.75, 3.27, 34.36], [3.0, 4.51, 33.3], [3.0, 2.03, 32.79], [4.23, 3.27, 31.73], [3.01, 4.53, 30.69], [2.93, 2.04, 30.12], [1.7, 3.25, 29.05], [3.03, 4.42, 28.09], [2.84, 1.88, 27.28], [4.23, 3.17, 26.5], [3.0, 4.41, 25.45], [3.0, 6.99, 43.32], [4.24, 8.23, 42.33], [3.0, 9.47, 41.35], [3.0, 7.0, 40.66], [1.75, 8.23, 39.65], [3.0, 9.46, 38.61], [3.0, 6.98, 38.04], [4.23, 8.22, 37.0], [2.99, 9.46, 35.93], [2.99, 6.99, 35.43], [1.75, 8.22, 34.36], [3.0, 9.46, 33.3], [3.0, 6.98, 32.79], [4.23, 8.22, 31.73], [3.06, 9.5, 30.69], [2.99, 6.99, 30.11], [1.86, 8.26, 28.99], [3.44, 9.22, 28.13], [3.09, 6.9, 27.36], [4.39, 8.21, 26.43], [3.46, 9.58, 25.39], [0.53, 9.47, 43.32], [1.76, 0.81, 42.33], [0.53, 2.05, 41.35], [0.52, 9.47, 40.66], [4.23, 0.8, 39.65], [0.52, 2.03, 38.61], [0.52, 9.46, 38.04], [1.75, 0.8, 37.0], [0.52, 2.04, 35.93], [0.52, 9.46, 35.43], [4.23, 0.8, 34.36], [0.52, 2.03, 33.3], [0.52, 9.46, 32.79], [1.75, 0.8, 31.73], [0.48, 2.02, 30.69], [0.63, 9.49, 30.05], [4.22, 0.82, 29.16], [0.36, 2.07, 28.08], [0.98, 9.37, 27.09], [1.86, 0.79, 25.89], [0.47, 2.16, 25.32], [0.53, 4.52, 43.32], [1.76, 5.76, 42.33], [0.53, 7.0, 41.35], [0.52, 4.52, 40.66], [4.23, 5.75, 39.65], [0.52, 6.98, 38.61], [0.52, 4.5, 38.04], [1.75, 5.75, 37.0], [0.52, 6.99, 35.93], [0.52, 4.51, 35.43], [4.23, 5.75, 34.36], [0.52, 6.98, 33.3], [0.52, 4.51, 32.79], [1.75, 5.75, 31.73], [0.5, 6.98, 30.68], [0.52, 4.5, 30.12], [4.25, 5.76, 29.08], [0.6, 6.98, 28.06], [0.54, 4.49, 27.42], [1.81, 5.69, 26.43], [0.49, 6.79, 25.4]], "largest_force_eV_per_A": 0.017}, "notes_on_the_results": {"warnings": ["AgTaF₆'s bare levels, and so the dipole, are those of its partly filled plane, and may be far from a real surface's. So may the line-up, where the crystals hardly bond.", "In the slab of ZrO₂, the elements' potentials have shifted from the bulk's by amounts that differ by 0.38 eV, and their mean places its edges."]}, "run_times": ["structure search with the learned potential PET-MAD and D3 (148 atoms): 355 s on 16 vCPUs (AMD EPYC).", "r²SCAN+rVV10 potentials and edges of a bulk crystal in our DFT code, 2 runs (6 to 16 atoms): 4 to 7 s each on 16 vCPUs (AMD EPYC).", "HSE06 band edges of a bulk crystal in our DFT code, 2 runs (6 to 16 atoms): 6 to 9 s each on 16 vCPUs (AMD EPYC).", "r²SCAN+rVV10 relaxation of a slab in our DFT code, 3 runs (64 to 148 atoms): 60 to 362 s each on 16 vCPUs (AMD EPYC).", "r²SCAN+rVV10 single point of a slab in our DFT code, 3 runs (64 to 148 atoms): 16 to 92 s each on 16 vCPUs (AMD EPYC)."]}